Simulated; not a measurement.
{"formula": "Ba2Cu3As4", "space_group": "Ibam", "property": "Bader charges", "method": {"name": "r²SCAN, with Bader's analysis of the density", "program": "our DFT code", "known_error": "In our tests on over 100 crystals, our DFT code's and VASP's mean charges of an element differed by 0.01 e in the median, and by about 0.3 e at most, in perchlorates, where our DFT code's match a calculation with all the electrons."}, "notes": ["Sites are numbered by element in the order of the structure's list, and are given only where an element's atoms differ by 0.05 e or more.", "A Bader charge is not an oxidation state: in a salt it's usually smaller, and in an alloy it also counts how the atoms share the space.", "Our own script averages the atoms' charges, and gives any maximum of the density on a bond between two like atoms of a non-metal or metalloid to those atoms.", "Electrons between the atoms, as in an electride, count as an atom's unless the density has a maximum there."], "structure": {"cell": {"a": 9.872, "b": 12.673, "c": 6.389}, "sites": [["Ba", "8j", 0.2087, 0.3872, 0], ["Cu", "4a", 0, 0, 0.25], ["Cu", "8g", 0, 0.2233, 0.25], ["As", "8j", 0.1231, 0.6569, 0], ["As", "8j", 0.1265, 0.1187, 0]], "relaxed_in": "r²SCAN", "starting_structure": "a guess, made by putting other elements into another crystal's structure, and relaxing or resizing it with learned potentials"}, "values": {"mean_charges_e": {"Ba": 1.33, "Cu": 0.13, "As": -0.76}, "charges_of_unlike_sites_e": {"As1": -0.88, "As2": -0.65}, "mean_basin_volumes_Å3": {"Ba": 26.0, "Cu": 14.6, "As": 26.0}}, "ground_state": {"method": "r²SCAN", "program": "our DFT code", "energy_above_hull_meV_per_atom": 0, "magnetic_order": "none"}, "run_times": {"this_property": ["Our DFT code, r²SCAN single point with Bader charges (18 atoms, 256 k-points): 26 s on 16 vCPUs (AMD EPYC)."]}}